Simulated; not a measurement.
{"property": "local vibrational modes of a defect", "host": "wurtzite GaN", "formula": "GaN", "defect": "Be on a site of Ga paired with Si on a site of Ga", "symbol": "Be_Ga–Si_Ga", "charge": "0", "space_group_of_the_host": "P6_3mc", "series": ["Local modes of Si on a site of Ga paired with another defect, in wurtzite GaN", "Local modes of Be_Ga–Si_Ga in wurtzite GaN, by charge", "Local modes of Be_Ga–Si_Ga(0) across hosts"], "method": "Every value is calculated by DFT, and not measured, in the plane-wave PAW program VASP 6.6.1, and is in the meta-GGA r²SCAN unless it's under another method's name. The cell has 72 sites, on the lattice of r²SCAN in our DFT code, with one mean-value k-point, a cutoff of 500 eV and the PAW files Be, Ga_d_GW, N_GW_new and Si. Each run began with a rough one in PBEsol. The form and spin that it starts from were the lowest at this charge in HSE06, in a search of many sites, shapes and spins in our DFT code, on an earlier build, in which this charge is stable for some Fermi levels. That leaves out states whose carrier spreads into the host's bands. Such a search misses a lower form in about 4% of cases. r²SCAN relaxed that start, and moved each light atom (Si#1 and Be#2) by ±0.02 Å along three axes. The other force constants began as the perfect supercell's in r²SCAN, with guessed springs for new bonds. Those that a local mode needs were then calculated, by further moves along it, until at least 95% of it lay along calculated moves. That analysis is by our own code. To compare methods, the screened hybrid HSE06 and the GGAs PBEsol and RPBE were each set to relax the defect in that cell, and to move it there along the highest of those modes, up to three (only the highest of a degenerate set), allowing for a small change in their shape. All keep that one lattice. Each method's own would change its values. There is no dispersion term, spin–orbit coupling, temperature or zero-point expansion of the lattice.", "lab_check": "For modes of heavier atoms, r²SCAN passed a check against 45 measured lines in semiconductors, with none in an oxide. It found no mode for one. Its harmonic values of the rest were 2.0% off on average and 9% at worst, and its changes between defects in one host were 8% off, with the right sign in 269 of the 270 that were over 3%. HSE06 was about 2% off, and PBEsol and RPBE 3 to 4% too low. Over both H and heavier atoms, 45 isotope shifts were 4.6% off. Most of the measured lines were read in abstracts, reviews and tables, and no mode in a gap of the host's bands was among them.", "known_error": "In 95 defects in oxides, nitrides and other crystals with wide gaps, a cell of about twice this size changed local modes by 0.5% on average and 2.6% at most, but for one that relaxed otherwise. A 2×2×2 k-mesh changed those of about 120 defects by 0.2% on average and 3% at most. Harder PAW files at 950 eV changed 115 defects' modes by 0.5% on average and 7% at most. Moving every atom changed three defects' by at most 0.2%. A mode near a band's edge can count as local in one cell and not in another, and one can be missed if it's weakly localised, above all in a gap, or if it lies mostly on a displaced neighbour. Under 1,000 cm⁻¹ HSE06's values, which come from its forces, are now and then rough. ", "definitions": "A local mode here lies outside the perfect crystal's phonon bands (over 1% above their top, or in a gap and 2.5% clear of them), and has at least 30% of its kinetic energy on the light atoms and their neighbours. The defect's other atoms may have modes of their own, which are given apart, and only where they were calculated and lie over 2% above the bands. The point group is that of the atoms within about 3 Å of the defect, to 0.05 Å. Modes that it makes degenerate are given as one, at their mean, since the cell's shape and its k-points can split them, and can lower the point group too. Wavenumbers are harmonic unless they're called anharmonic, and are for each element's commonest isotope. Whether a mode shows in infrared absorption or Raman scattering isn't calculated. A light atom's force constants and own wavenumbers are with every other atom held, along its three principal axes, and aren't lines of a spectrum. Its quartiles are those of the wavenumbers among which its kinetic energy along that axis is shared once all atoms move. Inside the host's bands these are rough, since they rest mostly on the perfect crystal's force constants, and are no sharp lines. A small v is a vacancy.", "structure_in_r²SCAN": {"shape": "One Si lies on a 4-fold site of Ga, with 4 N at 1.76 to 1.80 Å. One Be lies on a 4-fold site of Ga, with 4 N at 1.77 to 2.00 Å. Those two atoms are 3.17 Å apart.", "point_group": "Cs", "atoms_Å": {"Si#1": "0.000 0.000 0.000", "Be#2": "-1.539 0.882 -2.626", "N#3": "-1.423 0.820 -0.626", "N#4": "-0.081 0.044 -3.192", "N#5": "1.478 0.828 -0.562", "N#6": "0.030 -1.698 -0.560", "N#7": "-3.036 0.043 -3.158", "N#8": "0.024 -0.015 1.802", "N#9": "-1.565 2.604 -3.160", "Ga#10": "1.589 2.742 0.034", "Ga#11": "-1.568 -2.757 0.034"}, "largest_force_left_eV/Å": 0.01}, "electrons_in_r²SCAN": {"net_spin_μB": 0, "least_gap_within_one_spin_at_the_k_point_eV": 3.58, "energies_of_other_net_spins_above_it_unrelaxed_eV": {"2 μB": 3.53}}, "top_of_the_host's_phonon_bands_in_r²SCAN": "742 cm⁻¹, from the force constants of a perfect cell of 156 sites. Those lack the long-range field of the longest longitudinal optical waves, which may lie higher, or in a gap. Without that field a gap among the optical bands can also close, and a mode in it then isn't listed.", "local_modes": [{"r²SCAN_wavenumber_cm⁻¹": 810, "degeneracy": 1, "lies": "9% above the host's phonon bands", "motion": "It mainly stretches N#3–Si#1.", "shares_of_its_kinetic_energy": {"N#3": 0.58, "Si#1": 0.24, "Be#2": 0.04}, "moves_for_a_longest_of_1": {"Si#1": "0.38 -0.22 0.12", "Be#2": "0.23 -0.13 -0.19", "N#3": "-0.85 0.48 -0.21", "N#4": "-0.07 0.04 -0.02", "N#5": "-0.08 0.00 0.03", "N#6": "-0.04 0.06 0.02", "N#7": "-0.02 0.06 0.14", "N#8": "-0.07 0.04 -0.03", "N#9": "-0.06 -0.01 0.13"}, "changes_of_bonds_with_those_moves": {"Si#1–N#3": 1.44, "Si#1–N#5": -0.25, "Si#1–N#6": -0.24, "Si#1–N#8": -0.15, "Be#2–N#4": -0.38, "Be#2–N#3": -0.1}, "direction_of_Si#1's_move": "75° from the c axis", "isotopes_in_r²SCAN": [{"change": "³⁰Si in place of ²⁸Si at Si#1", "wavenumber_cm⁻¹": 803, "shift_cm⁻¹": -6.2}, {"change": "¹⁵N in place of ¹⁴N at N#3", "wavenumber_cm⁻¹": 795, "shift_cm⁻¹": -14.4}], "by_method_cm⁻¹": {"r²SCAN": 810, "HSE06": 817, "PBEsol": 785, "RPBE": 797}, "methods'_range_as_%_of_their_mean": 3.9}, {"r²SCAN_wavenumber_cm⁻¹": 770, "degeneracy": 1, "lies": "4% above the host's phonon bands, but so near them that the longest longitudinal optical waves, which the cell lacks, may reach it", "motion": "It mainly stretches N#5–Si#1.", "shares_of_its_kinetic_energy": {"N#5": 0.56, "Si#1": 0.13, "N#3": 0.04, "N#8": 0.04, "N#4": 0.02, "N#6": 0.02}, "moves_for_a_longest_of_1": {"Si#1": "-0.28 -0.17 0.07", "Be#2": "0.04 -0.12 0.14", "N#3": "-0.19 0.20 -0.02", "N#4": "0.04 0.11 -0.17", "N#5": "0.85 0.46 -0.27", "N#6": "0.07 -0.18 -0.05", "N#7": "-0.03 0.06 -0.08", "N#8": "0.07 0.04 0.26", "N#9": "-0.01 0.02 -0.07"}, "changes_of_bonds_with_those_moves": {"Si#1–N#3": 0.14, "Si#1–N#5": 1.33, "Si#1–N#8": 0.2, "Be#2–N#9": 0.2, "Be#2–N#3": -0.18}, "isotopes_in_r²SCAN": [{"change": "³⁰Si in place of ²⁸Si at Si#1", "wavenumber_cm⁻¹": 768, "shift_cm⁻¹": -2.1}, {"change": "¹⁵N in place of ¹⁴N at N#5", "wavenumber_cm⁻¹": 757, "shift_cm⁻¹": -13.0}], "by_method_cm⁻¹": {"r²SCAN": 770, "HSE06": 776, "PBEsol": 750, "RPBE": 766}, "methods'_range_as_%_of_their_mean": 3.4}, {"r²SCAN_wavenumber_cm⁻¹": 767, "degeneracy": 1, "lies": "3% above the host's phonon bands, but so near them that the longest longitudinal optical waves, which the cell lacks, may reach it", "motion": "It mainly stretches N#6–Si#1.", "shares_of_its_kinetic_energy": {"N#6": 0.53, "Si#1": 0.17, "N#3": 0.03, "N#8": 0.03, "N#4": 0.03}, "moves_for_a_longest_of_1": {"Si#1": "0.08 0.39 0.05", "Be#2": "0.12 0.06 0.11", "N#3": "-0.24 0.02 -0.01", "N#4": "-0.09 -0.13 -0.15", "N#5": "0.00 -0.08 0.02", "N#6": "0.01 -0.96 -0.27", "N#7": "-0.01 -0.05 -0.04", "N#8": "-0.01 -0.10 0.22", "N#9": "-0.06 0.01 -0.05"}, "changes_of_bonds_with_those_moves": {"Si#1–N#3": 0.11, "Si#1–N#5": -0.27, "Si#1–N#6": 1.38, "Si#1–N#8": 0.17, "Be#2–N#7": 0.2, "Be#2–N#3": -0.15}, "isotopes_in_r²SCAN": [{"change": "³⁰Si in place of ²⁸Si at Si#1", "wavenumber_cm⁻¹": 762, "shift_cm⁻¹": -5.2}, {"change": "¹⁵N in place of ¹⁴N at N#6", "wavenumber_cm⁻¹": 755, "shift_cm⁻¹": -12.3}], "by_method_cm⁻¹": {"r²SCAN": 767, "HSE06": 774, "PBEsol": 744, "RPBE": 761}, "methods'_range_as_%_of_their_mean": 3.8}, {"r²SCAN_wavenumber_cm⁻¹": 489, "degeneracy": 1, "lies": "in the gap between the host's phonon bands, from 342 to 538 cm⁻¹", "shares_of_its_kinetic_energy": {"N#3": 0.18, "N#9": 0.13, "Be#2": 0.12, "N#7": 0.11, "N#4": 0.07, "N#6": 0.07, "N#5": 0.06, "Si#1": 0.05, "N#8": 0.03}, "moves_for_a_longest_of_1": {"Si#1": "0.20 -0.11 0.30", "Be#2": "-0.73 0.40 -0.55", "N#3": "0.32 -0.19 -0.93", "N#4": "-0.54 0.32 0.03", "N#5": "0.32 -0.17 0.46", "N#6": "0.32 -0.19 0.48", "N#7": "-0.65 -0.08 -0.43", "N#8": "-0.26 0.16 0.28", "N#9": "-0.25 0.66 -0.46"}, "changes_of_bonds_with_those_moves": {"Si#1–N#3": 0.3, "Be#2–N#7": 0.12, "Be#2–N#9": 0.21, "Be#2–N#3": -0.29}, "isotopes_in_r²SCAN": [{"change": "³⁰Si in place of ²⁸Si at Si#1", "wavenumber_cm⁻¹": 488, "shift_cm⁻¹": -0.9}]}, {"r²SCAN_wavenumber_cm⁻¹": 475, "degeneracy": 1, "lies": "in the gap between the host's phonon bands, from 342 to 538 cm⁻¹", "shares_of_its_kinetic_energy": {"N#4": 0.26, "Be#2": 0.25, "N#3": 0.17, "N#7": 0.06, "N#9": 0.03}, "moves_for_a_longest_of_1": {"Si#1": "0.00 0.02 -0.15", "Be#2": "-0.77 0.20 0.61", "N#3": "-0.26 0.10 0.59", "N#4": "-0.65 0.32 0.37", "N#5": "-0.05 0.09 -0.10", "N#6": "-0.07 0.02 -0.07", "N#7": "-0.39 -0.04 0.09", "N#8": "0.09 -0.01 -0.10", "N#9": "-0.22 0.04 0.19"}, "changes_of_bonds_with_those_moves": {"Be#2–N#4": 0.12}, "direction_of_Be#2's_move": "53° from the c axis"}, {"r²SCAN_wavenumber_cm⁻¹": 473, "degeneracy": 1, "lies": "in the gap between the host's phonon bands, from 342 to 538 cm⁻¹", "shares_of_its_kinetic_energy": {"Be#2": 0.27, "N#9": 0.23, "N#7": 0.21, "N#3": 0.04, "N#4": 0.04}, "moves_for_a_longest_of_1": {"Si#1": "0.04 0.06 0.03", "Be#2": "-0.36 -0.92 -0.14", "N#3": "-0.07 -0.25 -0.13", "N#4": "0.01 -0.28 -0.08", "N#5": "0.01 0.08 -0.07", "N#6": "0.11 0.03 0.09", "N#7": "-0.46 -0.48 -0.24", "N#8": "0.04 0.15 0.02", "N#9": "-0.11 -0.71 0.17"}, "changes_of_bonds_with_those_moves": {"Be#2–N#9": 0.11}, "direction_of_Be#2's_move": "82° from the c axis"}, {"r²SCAN_wavenumber_cm⁻¹": 415, "degeneracy": 1, "lies": "in the gap between the host's phonon bands, from 342 to 538 cm⁻¹", "motion": "It's shared by Si#1 and Be#2.", "shares_of_its_kinetic_energy": {"Si#1": 0.28, "Be#2": 0.23, "N#8": 0.08, "N#6": 0.07, "N#5": 0.07, "N#3": 0.06}, "moves_for_a_longest_of_1": {"Si#1": "0.36 -0.22 -0.46", "Be#2": "-0.12 0.10 -0.99", "N#3": "0.15 -0.09 0.38", "N#4": "-0.07 0.04 -0.08", "N#5": "0.27 -0.06 -0.33", "N#6": "0.18 -0.22 -0.33", "N#7": "0.01 0.02 -0.11", "N#8": "0.31 -0.19 -0.29", "N#9": "-0.01 0.01 -0.10"}, "changes_of_bonds_with_those_moves": {"Si#1–N#8": 0.17, "Be#2–N#4": -0.21, "Be#2–N#7": -0.33, "Be#2–N#9": -0.36, "Be#2–N#3": 1.38}, "direction_of_Si#1's_move": "43° from the c axis", "isotopes_in_r²SCAN": [{"change": "³⁰Si in place of ²⁸Si at Si#1", "wavenumber_cm⁻¹": 412, "shift_cm⁻¹": -3.8}]}, {"r²SCAN_wavenumber_cm⁻¹": 400, "degeneracy": 1, "lies": "in the gap between the host's phonon bands, from 342 to 538 cm⁻¹", "shares_of_its_kinetic_energy": {"Si#1": 0.43, "N#5": 0.11, "N#6": 0.1, "Ga#10": 0.06, "Ga#11": 0.06, "N#8": 0.04, "N#3": 0.03}, "moves_for_a_longest_of_1": {"Si#1": "-0.52 -0.85 0.02", "Be#2": "-0.07 -0.11 0.00", "N#3": "-0.21 -0.34 0.00", "N#5": "-0.44 -0.54 0.11", "N#6": "-0.25 -0.63 -0.09", "N#7": "-0.03 -0.02 -0.05", "N#8": "-0.24 -0.38 0.02", "N#9": "-0.01 -0.04 0.04", "Ga#10": "0.08 0.23 0.03", "Ga#11": "0.14 0.19 -0.03"}, "changes_of_bonds_with_those_moves": {"Si#1–N#5": 0.18, "Si#1–N#6": -0.18}, "direction_of_Si#1's_move": "89° from the c axis", "isotopes_in_r²SCAN": [{"change": "³⁰Si in place of ²⁸Si at Si#1", "wavenumber_cm⁻¹": 394, "shift_cm⁻¹": -5.9}]}, {"r²SCAN_wavenumber_cm⁻¹": 383, "degeneracy": 1, "lies": "in the gap between the host's phonon bands, from 342 to 538 cm⁻¹", "motion": "It's shared by Si#1 and Be#2.", "shares_of_its_kinetic_energy": {"Be#2": 0.34, "Si#1": 0.24, "N#3": 0.09, "N#6": 0.03, "N#5": 0.03}, "moves_for_a_longest_of_1": {"Si#1": "-0.41 0.25 -0.03", "Be#2": "-0.18 0.12 -0.98", "N#3": "-0.32 0.19 0.15", "N#4": "-0.05 0.03 -0.07", "N#5": "-0.21 0.07 0.00", "N#6": "-0.16 0.16 0.01", "N#7": "0.00 0.02 -0.09", "N#8": "-0.10 0.06 0.03", "N#9": "-0.02 -0.01 -0.09"}, "changes_of_bonds_with_those_moves": {"Si#1–N#3": -0.17, "Be#2–N#4": -0.14, "Be#2–N#7": -0.36, "Be#2–N#9": -0.39, "Be#2–N#3": 1.12}, "direction_of_Be#2's_move": "12° from the c axis", "isotopes_in_r²SCAN": [{"change": "³⁰Si in place of ²⁸Si at Si#1", "wavenumber_cm⁻¹": 379, "shift_cm⁻¹": -3.3}, {"change": "¹⁵N in place of ¹⁴N at N#3", "wavenumber_cm⁻¹": 382, "shift_cm⁻¹": -1.2}]}], "light_atoms_in_r²SCAN": [{"atom": "Si#1", "neighbours_Å": {"N#3": 1.758, "N#5": 1.785, "N#6": 1.788, "N#8": 1.802}, "principal_axes": [{"axis": "-0.87 0.47 -0.15", "force_constant_eV/Å²": 32.0, "own_wavenumber_cm⁻¹": 558, "quartiles_cm⁻¹": [380, 420, 770]}, {"axis": "0.48 0.88 -0.03", "force_constant_eV/Å²": 29.3, "own_wavenumber_cm⁻¹": 534, "quartiles_cm⁻¹": [400, 400, 710]}, {"axis": "-0.11 0.10 0.99", "force_constant_eV/Å²": 26.7, "own_wavenumber_cm⁻¹": 509, "quartiles_cm⁻¹": [350, 420, 640]}]}, {"atom": "Be#2", "neighbours_Å": {"N#4": 1.774, "N#7": 1.796, "N#9": 1.803, "N#3": 2.005}, "principal_axes": [{"axis": "-0.90 0.42 0.13", "force_constant_eV/Å²": 11.4, "own_wavenumber_cm⁻¹": 588, "quartiles_cm⁻¹": [490, 590, 630]}, {"axis": "-0.43 -0.90 -0.02", "force_constant_eV/Å²": 10.5, "own_wavenumber_cm⁻¹": 562, "quartiles_cm⁻¹": [470, 550, 610]}, {"axis": "0.11 -0.07 0.99", "force_constant_eV/Å²": 6.39, "own_wavenumber_cm⁻¹": 439, "quartiles_cm⁻¹": [380, 380, 470]}]}], "bonds_by_method_Å": {"mean from Si#1 to N#3, N#5, N#6 and N#8": {"r²SCAN": 1.783, "HSE06": 1.784, "PBEsol": 1.792, "RPBE": 1.785}, "mean from Be#2 to N#4, N#7 and N#9": {"r²SCAN": 1.791, "HSE06": 1.796, "PBEsol": 1.797, "RPBE": 1.782}}, "host_crystal": {"primitive_cell_Å": ["3.1839 0.0000 0.0000", "-1.5920 2.7574 0.0000", "0.0000 0.0000 5.1846"], "supercell_matrices": {"72 sites": [[-2, 1, 1], [2, -1, 1], [3, 3, 1]]}}, "run_times": ["r²SCAN relaxation, force constants and local modes, in VASP, in the small cell (72 atoms): 8,915 s on 16 vCPUs (AMD EPYC).", "HSE06 relaxation and displacements, in VASP, in the small cell (72 atoms): 2,449 s on 32 vCPUs (Intel Xeon).", "PBEsol relaxation and displacements, in VASP, in the small cell (72 atoms): 768 s on 16 vCPUs (AMD EPYC).", "RPBE relaxation and displacements, in VASP, in the small cell (72 atoms): 645 s on 16 vCPUs (AMD EPYC).", "r²SCAN single point at another spin, in VASP, in the small cell (72 atoms): 186 s on 16 vCPUs (Intel Xeon)."]}